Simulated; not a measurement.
{"material": "amorphous Si₇₉Al₁₂Ti₉ oxynitride with 37% N", "family": "silicate, aluminate and oxynitride glasses", "design": {"Al": 12, "Mg": 0, "Sr": 0, "La": 0, "Y": 0, "Sc": 0, "Ta": 0, "Ti": 9, "nitrogen": 37}, "nominal_atomic_percent": {"Si": 29.96, "Al": 4.55, "Ti": 3.41, "O": 39.11, "N": 22.97}, "method": "One small cell of this glass, which a learned potential quenched from the melt. r²SCAN in the DFT code relaxed the atoms without spin, in a cell whose volume the potential had set, and HSE06 was run on the result. A gap lies between a cell's highest filled and lowest empty levels at Γ, so tail and defect states count. The formation energy is from the elements' crystals and O₂ and N₂ molecules, with no correction. The quench is many orders of magnitude faster than any real melt's, and the glass has no hydrogen or pores, so a deposited film may be denser or lighter. This composition may crystallise, unmix or lose nitrogen when it is really melted.", "check_against_measurements": "None of these values has been checked against measurements.", "atoms_in_the_cell": {"Al": 4, "N": 18, "O": 31, "Si": 24, "Ti": 2}, "shows_crystalline_order": false, "formation_energy_ev_per_atom": -2.163, "r2scan_gap_ev": 1.981, "hse06_gap_ev": 3.178, "relaxation": {"converged": true, "steps": 6, "energy_change_ev": -0.107, "largest_force_left_ev_per_angstrom": 0.037}, "structure_from_the_learned_potential": {"cubic_cell_side_angstrom": 10.033, "positions_angstrom": {"Al": [[2.925, 2.094, 4.609], [6.199, 2.224, 8.212], [3.6, 4.681, 2.643], [4.823, 2.725, 0.693]], "N": [[9.782, 4.342, 4.297], [7.407, 8.618, 8.909], [2.719, 9.863, 9.814], [8.848, 2.494, 6.083], [0.573, 4.398, 7.069], [8.317, 5.692, 2.686], [9.781, 9.816, 7.619], [2.261, 8.498, 2.649], [7.047, 3.386, 4.16], [3.452, 6.206, 3.596], [8.128, 1.221, 2.901], [5.459, 5.787, 5.447], [7.67, 1.162, 8.021], [7.992, 5.041, 6.634], [6.166, 0.524, 4.238], [5.96, 3.26, 6.711], [4.278, 4.712, 0.771], [4.2, 8.571, 4.822]], "O": [[8.036, 8.588, 3.255], [6.206, 3.468, 9.62], [2.224, 2.382, 8.357], [9.113, 3.007, 1.353], [0.654, 0.909, 1.919], [4.7, 8.323, 8.553], [5.738, 9.879, 6.843], [2.126, 8.285, 7.754], [8.138, 7.619, 1.09], [0.057, 7.106, 6.773], [1.437, 2.449, 5.397], [3.509, 3.265, 3.513], [5.731, 2.248, 2.034], [6.557, 6.159, 9.931], [8.984, 6.205, 8.89], [2.734, 0.629, 3.581], [0.664, 6.795, 3.71], [1.989, 5.587, 1.7], [8.528, 9.955, 5.395], [6.682, 7.566, 6.759], [3.916, 1.156, 5.687], [4.95, 5.329, 8.151], [8.841, 0.429, 0.317], [3.14, 2.029, 0.889], [1.432, 9.037, 5.402], [3.006, 7.155, 9.993], [2.115, 4.867, 9.085], [4.704, 1.658, 9.081], [8.265, 6.788, 4.905], [3.292, 4.187, 6.672], [5.959, 7.112, 3.086]], "Si": [[2.836, 5.602, 0.26], [3.082, 1.425, 9.362], [2.053, 6.83, 2.89], [4.887, 4.607, 6.656], [0.204, 3.412, 5.659], [8.748, 0.907, 6.687], [6.093, 8.62, 7.803], [4.782, 6.966, 4.275], [7.517, 7.22, 2.541], [7.438, 3.501, 5.878], [6.563, 1.948, 3.352], [9.374, 5.963, 4.018], [0.784, 8.59, 6.879], [9.468, 5.694, 7.385], [7.075, 6.281, 5.91], [5.559, 4.978, 9.599], [8.482, 9.967, 8.862], [4.999, 0.019, 5.392], [9.174, 1.384, 1.573], [7.78, 9.962, 3.986], [2.069, 3.928, 7.755], [7.837, 7.12, 9.639], [3.14, 8.433, 8.991], [2.62, 9.135, 4.264]], "Ti": [[8.518, 3.845, 2.924], [2.247, 0.167, 1.712]]}}, "structure_relaxed_by_dft": {"cubic_cell_side_angstrom": 10.033, "positions_angstrom": {"Al": [[2.926, 2.12, 4.621], [6.192, 2.222, 8.191], [3.625, 4.691, 2.65], [4.825, 2.712, 0.689]], "N": [[9.773, 4.334, 4.313], [7.401, 8.606, 8.89], [2.717, 9.847, 9.813], [8.832, 2.479, 6.056], [0.563, 4.38, 7.085], [8.351, 5.717, 2.655], [9.78, 9.822, 7.632], [2.241, 8.503, 2.661], [7.068, 3.436, 4.141], [3.46, 6.224, 3.594], [8.175, 1.264, 2.935], [5.455, 5.785, 5.446], [7.665, 1.159, 8.017], [7.989, 5.045, 6.649], [6.193, 0.56, 4.251], [5.958, 3.263, 6.696], [4.28, 4.704, 0.775], [4.204, 8.606, 4.807]], "O": [[8.063, 8.613, 3.258], [6.201, 3.465, 9.616], [2.236, 2.357, 8.344], [9.124, 2.997, 1.324], [0.65, 0.883, 1.852], [4.682, 8.308, 8.516], [5.735, 9.877, 6.833], [2.101, 8.239, 7.774], [8.097, 7.64, 1.089], [0.039, 7.092, 6.783], [1.436, 2.444, 5.423], [3.537, 3.28, 3.527], [5.774, 2.264, 2.019], [6.536, 6.159, 9.919], [8.979, 6.21, 8.911], [2.705, 0.637, 3.597], [0.687, 6.772, 3.735], [2.002, 5.58, 1.699], [8.529, 9.93, 5.421], [6.677, 7.562, 6.74], [3.937, 1.191, 5.688], [4.916, 5.304, 8.158], [8.784, 0.412, 0.327], [3.14, 2.014, 0.886], [1.435, 9.029, 5.424], [3.019, 7.141, 10.007], [2.131, 4.844, 9.08], [4.703, 1.662, 9.083], [8.248, 6.784, 4.886], [3.287, 4.168, 6.662], [5.98, 7.125, 3.12]], "Si": [[2.839, 5.581, 0.255], [3.085, 1.41, 9.364], [2.057, 6.834, 2.883], [4.876, 4.604, 6.648], [0.188, 3.392, 5.673], [8.748, 0.903, 6.693], [6.088, 8.622, 7.784], [4.782, 6.988, 4.293], [7.531, 7.245, 2.565], [7.442, 3.511, 5.861], [6.589, 1.977, 3.356], [9.374, 5.954, 4.021], [0.767, 8.578, 6.892], [9.459, 5.678, 7.408], [7.076, 6.277, 5.906], [5.558, 4.966, 9.594], [8.461, 9.965, 8.861], [5.013, 0.048, 5.386], [9.157, 1.393, 1.551], [7.805, 9.991, 3.989], [2.069, 3.901, 7.75], [7.817, 7.114, 9.643], [3.134, 8.413, 8.991], [2.606, 9.143, 4.272]], "Ti": [[8.531, 3.866, 2.905], [2.246, 0.177, 1.724]]}}, "run_times": ["a learned potential's quench at 7 K/ps in LAMMPS, 4 melts to a run, 4 runs (401 to 403 atoms): 3,933 to 5,046 s each on 4 vCPUs (AMD EPYC).", "a learned potential's quench of 6 small cells in LAMMPS (79 atoms): 299 s on 4 vCPUs (AMD EPYC).", "r²SCAN relaxation, 6 runs (79 to 82 atoms): 17 to 127 s each on 16 vCPUs (AMD EPYC, Intel Xeon).", "r²SCAN single point, 6 runs (79 to 82 atoms): 6 to 14 s each on 16 vCPUs (AMD EPYC, Intel Xeon).", "HSE06 single point, 6 runs (79 to 82 atoms): 14 to 36 s each on 16 vCPUs (AMD EPYC, Intel Xeon)."]}